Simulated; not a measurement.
{"reaction": "Ta(CH3O)2(CH3)3 + Al(CH3)3 → Ta(CH3O)(CH3)4 + Al(CH3O)(CH3)2", "what": "Exchange of ligands in the gas: CH3O on Ta changes places with CH3 on the Al of Al(CH3)3.", "about": "One reaction of two uncharged molecules in the gas. The first is a precursor for atomic layer or chemical vapour deposition, a fragment of one or the product of its earlier exchanges, and the other a co-reactant, etchant, by-product or radical that it may meet. Such reactions run where doses overlap, and are only analogues of those on a surface. The reaction was listed by rule, so the same pair may react faster in another way, and its molecules may never have been made. Each is taken as a monomer, though some, such as BH3 and many of Al's, dimerise. Formulas show which atoms are joined, and no multiple bonds.", "method": {"program": "PySCF 2.15.1, in Gaussian basis sets with density fitting. Elements beyond Kr have scalar-relativistic core potentials, and lighter ones no relativity.", "search": "The learned potential OrbMol-v2 searched each molecule's shapes, conformers and spins. It sought the path from random guesses with the bonds half made, and by drawing the free molecules together, and followed each saddle down on both sides. Isomers of one complex are taken to interconvert freely.", "structures": "The lowest few forms of each molecule and the lowest path's saddles were relaxed in ωB97X-D3(BJ), in def2-TZVP with def2-SVP on C and H. So were that path's intermediates, and the reactants' complex and the deepest one where the potential binds them by over 34 kJ/mol, in one whole spin. That functional also gave the harmonic vibrations (by finite differences), the dipoles, the Mayer bond orders and the Hirshfeld charges, whose free atoms are spherical, spin-restricted Hartree–Fock ones.", "energies": "Single points on those structures in def2-TZVPD, with no counterpoise correction. ωB97M-V is the main method, and each molecule has the spin that is lowest in it. Open shells are unrestricted, and so is a singlet saddle, pair's complex or molecule with a partly filled d shell, where ωB97X-D3(BJ) finds that lower. Those states were tested for stability only in that functional, from which the others start. The d⁰ molecules of Cr, Ru and Os were tested too, unless a doubt says otherwise, but are taken as open shells only where all four functionals prefer that by 8 kJ/mol or more, since exact exchange favours it. Other singlet molecules are restricted and untested. r²SCAN has no exact exchange, and usually puts barriers too low. Spin–orbit coupling is left out, but for the levels of free O, OH and halogen atoms, which are from separate first-order PBE0 runs in our DFT code.", "CCSD(T)": "On restricted Hartree–Fock orbitals with a frozen core, in def2-TZVPP, plus MP2's change on going to def2-QZVPP. It isn't extrapolated to a complete basis. Transition metals' outer s and p shells, and the d shells of Ga to Br and In to I, are correlated in these valence bases with no counterpoise correction, which overbinds their saddles and complexes (by up to 26 kJ/mol, or 39%, in a few tests in MP2).", "thermal_terms": "Ideal gases at 1 bar, of rigid rotors with unscaled harmonic vibrations, each in one conformer. The entropy of modes under about 100 cm⁻¹ is damped by Grimme's formula. All the methods share these terms.", "rates": "Transition-state theory from the free reactants over each saddle, with Eckart's tunnelling. That is in series with their meeting, as hard spheres 5 Å across, and with the products' parting, by detailed balance with such a meeting (or for a single product, with its falling apart at kT/h). They're forward rates, in the limit of high pressure, with any complex in a steady state. An error of 10 kJ/mol changes one eightfold at 300 °C. The shared entropies' error can be tenfold too, and isn't in the spread."}, "known_errors": ["Against measurements on small molecules, ωB97M-V missed three of our five marks. Its reaction enthalpies are off by 7 kJ/mol on average (8%) in 27 cases with no transition metal, which passed, and by 20 (24%) in 14 with one, which missed. Its 16 rates of abstraction are off threefold on average, which passed. Its 12 other rates are off twentyfold, and their changes between like cases by 106%, which missed. The worst are its only two of transition metals: Ti(NMe2)4 with NH3 is ten million times too slow, for no known reason, and Fe(CO)4 with H2, which changes spin, 20,000 times too fast. Its 20 activation energies are off by 7 kJ/mol (42%), which missed. In that order CCSD(T), which lacks that Ti case, is off by 6%, 16%, elevenfold, eightfold and 21%. Four more cases have no calculated rate. Nearly all the rates are of silanes and germanes, and none is of Mo, W, Ru, Rh or Ir, nor of an exchange between centres, a silylation, an addition to an oxo or a transfer of O.", "In 47 random cases with a rate, most of them small, a separate search from other random starts gave one over ten times higher in 1 (2%), by 300,000 times, and over ten times lower in 2.", "DFT refines only the potential's lowest saddle for a stage, unless that fails. "], "molecules": {"Ta(CH3O)2(CH3)3": {"spin": "singlet", "reacting_bonds": ["Ta–O 1.89 Å, order 1.12"], "charges_e": ["Ta +0.74"], "dipole_D": 0.81, "symmetry_number": 2}, "Al(CH3)3": {"spin": "singlet", "reacting_bonds": ["Al–C 1.96 Å, order 1.05"], "dipole_D": 0.01, "symmetry_number": 6}, "Ta(CH3O)(CH3)4": {"spin": "singlet", "reacting_bonds": ["Ta–C 2.17 Å, order 1.06"], "charges_e": ["Ta +0.74"], "dipole_D": 1.69, "symmetry_number": 1}, "Al(CH3O)(CH3)2": {"spin": "singlet", "reacting_bonds": ["Al–O 1.70 Å, order 1.14"], "charges_e": ["Al +0.62"], "dipole_D": 1.07, "symmetry_number": 1}}, "reaction_enthalpy_at_298_K_kJ_mol": {"ωB97M-V": 56.5, "PW6B95-D3(BJ)": 63.0, "PBE0-D3(BJ)": 61.9, "r²SCAN-D4": 61.9, "CCSD(T)": 59.6, "range": "6.5 kJ/mol, 11% of their mean size", "signs": "agree"}, "of_which_zero_point_kJ_mol": 0.7, "reaction_entropy_at_298_K_J_mol_K": 7.2, "ωB97M-V_reaction_free_energy_at_1_bar_kJ_mol": {"100 °C": 53.1, "200 °C": 51.3, "300 °C": 49.3, "400 °C": 47.2}, "paths": [{"whole_spin": "singlet", "tries": 200, "path": "The lowest that one search found. A lower one may exist.", "another_search": "Those tries were in two searches, and the other's path is 2.9 powers of ten slower at 300 °C in ωB97M-V.", "stages": [{"imaginary_mode_cm-1": "91i", "enthalpy_over_the_free_reactants_at_298_K_kJ_mol": {"ωB97M-V": 5.9, "PW6B95-D3(BJ)": 10.9, "PBE0-D3(BJ)": 15.3, "r²SCAN-D4": 17.5, "range": "11.6 kJ/mol, 94% of their mean size", "signs": "agree"}, "of_which_zero_point_kJ_mol": 6.5, "entropy_at_298_K_J_mol_K": -184.4, "parting": ["Ta–O 1.88 Å, order 1.04", "Al–C 1.96 Å, order 1.07"], "forming": ["Ta–C 4.12 Å, order 0.00", "Al–O 2.83 Å, order 0.05"], "charge_on_the_first_reactants_atoms_e": 0.13, "structure_Å": "Ta 0.00 0.00 0.00; C 0.91 -1.16 1.64; H 0.71 -0.66 2.60; H 0.55 -2.20 1.74; H 2.01 -1.20 1.51; C 0.94 -1.44 -1.31; H 0.29 -2.33 -1.31; H 1.01 -1.07 -2.34; H 1.94 -1.74 -0.97; C -1.84 -0.56 1.02; H -1.76 -0.65 2.12; H -2.68 0.10 0.77; H -2.07 -1.57 0.63; C 1.43 2.55 1.20; H 2.31 3.06 0.78; H 0.64 3.29 1.39; H 1.72 2.06 2.15; O 0.98 1.58 0.28; C -2.20 0.32 -2.30; H -1.90 -0.34 -3.13; H -3.04 -0.14 -1.76; H -2.54 1.28 -2.73; O -1.12 0.54 -1.44; Al 1.16 2.53 -2.38; C 0.36 1.77 -4.01; H 0.43 0.67 -4.04; H -0.69 2.05 -4.16; H 0.93 2.14 -4.88; C 3.00 1.95 -2.03; H 3.47 2.41 -1.15; H 3.64 2.19 -2.90; H 3.05 0.86 -1.90; C 0.30 4.10 -1.58; H 0.00 4.82 -2.37; H -0.62 3.81 -1.06; H 0.93 4.65 -0.86"}], "lowest_complexes_found": [{"what": "the products' complex", "enthalpy_over_the_free_reactants_at_298_K_kJ_mol": {"ωB97M-V": -109.4, "PW6B95-D3(BJ)": -97.8, "PBE0-D3(BJ)": -92.2, "r²SCAN-D4": -93.0, "range": "17.2 kJ/mol, 18% of their mean size", "signs": "agree"}, "entropy_at_298_K_J_mol_K": -222.2, "parting": ["Ta–O 2.14 Å, order 0.51", "Al–C 3.57 Å, order 0.00"], "forming": ["Ta–C 2.18 Å, order 1.17", "Al–O 1.83 Å, order 0.62"], "other_bonds_between_the_two": ["O–Al 1.83 Å, order 0.62"], "charge_on_the_first_reactants_atoms_e": 0.11}]}], "rates": {"°C": [100, 200, 300, 400], "log10_rate_constant_cm3_per_molecule_and_s": {"ωB97M-V": [-17.2, -16.3, -15.9, -15.6], "PW6B95-D3(BJ)": [-18.0, -16.9, -16.4, -16.0], "PBE0-D3(BJ)": [-18.3, -17.4, -16.8, -16.4], "r²SCAN-D4": [-18.5, -17.6, -17.0, -16.5], "range": [1.3, 1.3, 1.1, 0.9]}, "ωB97M-V_log10_chance_per_collision": [-7.7, -6.8, -6.5, -6.2], "ωB97M-V_limited_at_300_°C_by": "a saddle", "ωB97M-V_tunnelling_factor_at_the_highest_saddle": [1.0, 1.0, 1.0, 1.0]}, "run_times": ["search over shapes, conformers and spins, with the learned potential OrbMol-v2, 4 runs (13 to 23 atoms): 26 to 81 s each on 4 vCPUs (AMD EPYC, Intel Xeon).", "ωB97X-D3(BJ) relaxations and vibrations, and single points in four functionals, in PySCF, 3 runs (14 to 23 atoms): 233 to 1,830 s each on 8 vCPUs (AMD EPYC).", "ωB97X-D3(BJ) relaxations and vibrations, and single points in four functionals, in PySCF (13 atoms): 320 s on 4 vCPUs (AMD EPYC).", "search for a reaction's path, with the learned potential OrbMol-v2, 2 runs (36 atoms): 2,430 to 2,871 s each on 16 vCPUs (AMD EPYC).", "ωB97X-D3(BJ) saddle search and vibrations, and single points in four functionals, in PySCF, 2 runs (36 atoms): 4,708 to 7,355 s each on 16 vCPUs (AMD EPYC, Intel Xeon).", "ωB97X-D3(BJ) relaxation of a complex, its vibrations, and single points in four functionals, in PySCF, 4 runs (36 atoms): 3,387 to 7,487 s each on 16 vCPUs (AMD EPYC, Intel Xeon).", "CCSD(T) in a triple-zeta basis, and MP2 in that and a quadruple-zeta one, in PySCF, 2 runs (22 to 23 atoms): 6,059 to 10,158 s each on 32 vCPUs (AMD EPYC, Intel Xeon).", "CCSD(T) in a triple-zeta basis, and MP2 in that and a quadruple-zeta one, in PySCF, 2 runs (13 to 14 atoms): 398 to 922 s each on 8 vCPUs (AMD EPYC)."]}